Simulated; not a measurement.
{"material": "Fm-3m YH₂(110) on Pmc2₁ InGaN₂(100) [wurtzite (11-20)]", "family": "metals on semiconductors and insulators", "design": {"substrate": "InGaN2", "film": "YH2", "fit": 1}, "method": "One abrupt interface between two stoichiometric slabs in vacuum, at 0 K, with the film strained to the substrate. Indices are on the axes of each space group's standard setting. Each crystal was relaxed beforehand in r²SCAN+rVV10 in VASP. The learned potential PET-MAD ranked its faces and endings, and with D3 chose the arrangement, and but for magnetic metals and some other magnets set the film's thinning and inner displacements and each slab's far face, which DFT holds as they are. r²SCAN+rVV10 in our DFT code (PAW, 480 eV, dipole correction) relaxed up to 6 Å on each side of the interface, and the same atoms of each slab alone, for up to three pairs of endings. The values are those of the pair with the highest work of separation less the cost of its two cuts, which is the potential's less what the bare slabs gain in DFT. Band edges are those of the unstrained bulk crystals in HSE06, plus any spin–orbit shift from r²SCAN in VASP, lined up by the atoms' potentials in each slab's middle, and followed to the interface along any field there.", "check_against_measurements": {"summary": "The barriers were compared with published measurements on 249 pairs, whatever face was measured and with a pair's two barriers related by its measured gap, and were 0.45 eV off for electrons and 0.53 for holes (root mean square), with the largest misses on wide gaps. Their differences between two substrates under one metal beat predicting none, though for electrons only narrowly without the gaps of over 5 eV, but those between two metals on one substrate didn't: they were 0.44 eV off against 0.38, though 70% of those measured at 0.2 eV or more had the right sign. The works were compared with those of 62 pairs, mostly from liquid drops on ceramics or glass and then raised by 28% (the median by which the solid metals' calculated surface energies exceed their liquids' measured surface tensions), and were 0.76 J/m² too high on average, most of all on nitrides, SiC and diamond, and their differences were worse than predicting none (1.04 against 0.54 J/m²). The dipole is unchecked. Where two metals' barriers were calculated to differ by 0.65 eV or more, the measured difference was typically a third of that, so a ranking of metals is the calculation's, and may not hold in real contacts. The 25 electron barriers that were calculated at 0.6 eV or less, with 1.5 eV or more for holes, were 0.5 eV too low on average. About a fifth of the library was added after this comparison: most of its magnets, ordered alloys and semimetals, every crystal of over 24 atoms, and those with Pr, Nd or a noble gas. Eleven electron barriers with those metals, seven of them Cr's, were then 0.77 eV off, or 0.43 without Cr on BN, which was 2.2 eV too low. Three more were stopped unfinished.", "properties": {"electron barrier": {"bar": "missed, with an error in a change of substrate of 0.63 eV, against a bar of 0.40 and 1.31 for predicting no change", "least_change_taken_as_resolved": "0.65 eV"}, "hole barrier": {"bar": "missed, with an error in a change of substrate of 0.80 eV, against a bar of 0.40 and 1.71 for predicting no change", "least_change_taken_as_resolved": "0.8 eV"}}, "failed": {"a barrier's change between two metals on one substrate": "an error of 0.44 eV, against a bar of 0.40 and 0.38 for predicting no change", "work of separation": "an error in a change of 1.04 J/m², against a bar of 0.45 and 0.54 for predicting no change"}}, "known_limit": "Against measurements of liquid metals on crystals with a gap, this method's works of separation did worse than predicting no change. They are those of ideal, clean faces, and can be many times the measured ones, above all on diamond, SiC and nitrides.", "warnings": ["Under this face, InGaN₂'s ordered cell has planes with unlike shares of In and Ga, where a random alloy's are alike. So its bare levels and the values belong to this ordering and ending, and needn't be the alloy's.", "InGaN₂ is a small ordered cell, which stands for a crystal whose mixed atoms are usually disordered. Its gap and band edges may differ from a random one's by a few tenths of an eV.", "Nothing tests how far the two crystals would react in time, or whether this interface could be grown. Other faces, endings or oxygen contents can give very different values."], "caution": "Some of these results are doubtful; see the notes after them.", "substrate": {"formula": "InGaN2", "space_group": "Pmc2_1", "lattice_lengths_A": [3.341, 5.848, 5.45], "face": "(100)", "cells_in_the_ending": 1, "outer_planes_before_relaxing": "In₂N₂, Ga₂N₂ at 1.7 Å", "on_the_relaxed_bare_face": "each element's outermost atom lies at a depth of 0.0 Å for N, 0.1 Å for In and 1.6 Å for Ga", "hse06_gap_eV": 1.59, "r2scan_rvv10_gap_without_spin_orbit_coupling_eV": 0.82, "spin_orbit_coupling_included": true, "bare_ionisation_energy_eV": 5.53, "bare_electron_affinity_eV": 3.94}, "film": {"formula": "YH2", "space_group": "Fm-3m", "lattice_lengths_A": [5.192, 5.192, 5.192], "face": "(110)", "cells_in_the_ending": 1, "outer_planes_before_relaxing": "YH₂, YH₂ at 1.8 Å", "on_the_relaxed_bare_face": "each element's outermost atom lies at a depth of 0.0 Å for H and 0.3 Å for Y", "note": "The lattice lengths are the unstrained crystal's, and the bare levels the strained film's.", "bare_work_function_eV": 1.84}, "fit": "5 cells of YH₂(110) on 3 of InGaN₂(100), with [001] along [001], in 95.6 Å² and 273 atoms; the film is strained by +5.0% and −4.4% in the plane and −1.1% along its normal", "values": {"electron_barrier_eV": -0.3, "hole_barrier_eV": 1.9, "work_of_separation_J_per_m2": 1.57, "shortest_distance_across_A": 2.02, "interface_dipole_eV": -1.79}, "standard_errors": {"electron_barrier_eV": 0.3, "hole_barrier_eV": 0.3, "interface_dipole_eV": 0.3}, "definitions": {"electron_barrier_eV": "The substrate's conduction edge less the Fermi level.", "hole_barrier_eV": "The Fermi level less the substrate's valence edge.", "work_of_separation_J_per_m2": "The energy to part the interface into two relaxed slabs, with the film still strained.", "shortest_distance_across_A": "The shortest distance between an atom of the substrate and one of the film.", "interface_dipole_eV": "How far joining raises the film's levels against the substrate's, from where a common vacuum level puts them.", "standard_errors": "Rough allowances for tied endings, a field in a slab, charge in r²SCAN's bands or a semimetal's gap on the k-mesh. They aren't statistical, and leave out the method's own error."}, "search": ["the learned potential PET-MAD, with D3's dispersion, relaxed 32 placings of 2 pairs of endings, and has a work of separation of 1.75 J/m² for this one", "InGaN₂ ends, before relaxing and in one cell of its face, in In₂N₂, Ga₂N₂ at 1.7 Å", "YH₂ ends, before relaxing and in one cell of its face, in YH₂, YH₂ at 1.8 Å", "InGaN₂'s indices are on its ordered cell's axes, and its (100) is the (11-20) face of its parent wurtzite"], "other_endings": ["in the same DFT with InGaN₂ ending in Ga₂N₂, In₂N₂ at 1.7 Å, which ranks 0.21 J/m² behind: electron barrier −0.49 eV, hole barrier 2.08 eV, dipole −2.79 eV and work of separation 1.38 J/m², with a bare ionisation energy of 6.71 eV for InGaN₂ and H–Ga nearest across (its joined cell's furthest atom, of H, moved 1.37 Å; less sure, for charge in r²SCAN's own bands, a negative barrier and a rearranged joined cell)"], "bonding": "shortest distance across 2.02 Å (H–In, the film's atom first); contacts within 1.17 times their covalent radii and 0.7 Å of both atoms' shortest: H–In 1.0 per nm² at 2.02 Å, Y–N 7.3 per nm² at 2.23–2.68 Å, Y–In 4.2 per nm² at 2.93–3.26 Å", "structure": {"cell_A": [[5.45, 0.0, 0.0], [0.0, 17.545, 0.0], [0.0, 0.0, 48.0]], "symbols": "Ga Ga N N In In N N Ga Ga N N In In N N Ga Ga N N In In N N Ga Ga N N In In N N Ga Ga N N In In N N Ga Ga N N In In N N Ga Ga N N In In N N Ga Ga N N In In N N Ga Ga N N In In N N Ga Ga N N In In N N Ga Ga N N In In N N Ga Ga N N In In N N Ga Ga N N In In N N Ga Ga N N In In N N Ga Ga N N In In N N Ga Ga N N In In N N Ga Ga N N In In N N Ga Ga N N In In N N Ga Ga N N In In N N Ga Ga N N In In N N Ga Ga N N In In N N Y H H Y H H Y H H Y H H Y H H Y H H Y H H Y H H Y H H Y H H Y H H Y H H Y H H Y H H Y H H Y H H Y H H Y H H Y H H Y H H Y H H Y H H Y H H Y H H Y H H Y H H Y H H Y H H Y H H Y H H Y H H Y H H Y H H Y H H Y H H", "substrate_atoms": 168, "positions_from_the_learned_potential_A": [[2.82, 3.64, 6.94], [0.09, 2.21, 6.94], [4.62, 3.78, 6.61], [1.89, 2.07, 6.62], [5.43, 4.88, 8.25], [2.7, 0.97, 8.25], [2.15, 4.76, 8.36], [4.87, 1.09, 8.36], [2.74, 3.85, 10.03], [0.01, 2.0, 10.03], [4.68, 3.78, 9.98], [1.96, 2.07, 9.98], [0.0, 4.84, 11.67], [2.73, 1.01, 11.67], [2.17, 4.77, 11.67], [4.9, 1.08, 11.67], [2.73, 3.86, 13.34], [0.01, 1.99, 13.34], [4.68, 3.76, 13.34], [1.95, 2.09, 13.34], [0.0, 4.84, 15.01], [2.73, 1.01, 15.01], [2.17, 4.77, 15.01], [4.9, 1.08, 15.01], [2.73, 3.86, 16.68], [0.01, 1.99, 16.68], [4.68, 3.76, 16.68], [1.95, 2.09, 16.68], [0.0, 4.84, 18.35], [2.73, 1.01, 18.35], [2.17, 4.77, 18.35], [4.9, 1.08, 18.35], [2.73, 3.86, 20.02], [0.01, 1.99, 20.02], [4.68, 3.76, 20.02], [1.95, 2.09, 20.02], [0.0, 4.84, 21.69], [2.73, 1.01, 21.69], [2.17, 4.77, 21.69], [4.9, 1.08, 21.69], [2.73, 3.86, 23.36], [0.01, 1.99, 23.36], [4.68, 3.76, 23.36], [1.95, 2.09, 23.36], [0.03, 4.81, 25.02], [2.75, 0.98, 24.95], [2.22, 4.75, 25.09], [4.91, 1.05, 25.01], [2.88, 3.9, 26.76], [0.01, 1.92, 26.67], [4.81, 3.73, 26.77], [1.95, 2.15, 26.59], [0.46, 4.73, 28.31], [2.74, 0.94, 28.01], [2.54, 4.46, 28.65], [4.84, 1.05, 28.33], [2.82, 9.48, 6.94], [0.09, 8.06, 6.94], [4.62, 9.63, 6.61], [1.89, 7.91, 6.62], [5.43, 10.72, 8.25], [2.7, 6.82, 8.25], [2.15, 10.61, 8.36], [4.87, 6.94, 8.36], [2.74, 9.7, 10.03], [0.01, 7.85, 10.03], [4.68, 9.63, 9.98], [1.96, 7.92, 9.98], [0.0, 10.69, 11.67], [2.73, 6.86, 11.67], [2.17, 10.62, 11.67], [4.9, 6.93, 11.67], [2.73, 9.71, 13.34], [0.01, 7.84, 13.34], [4.68, 9.61, 13.34], [1.95, 7.93, 13.34], [0.0, 10.69, 15.01], [2.73, 6.86, 15.01], [2.17, 10.62, 15.01], [4.9, 6.93, 15.01], [2.73, 9.71, 16.68], [0.01, 7.84, 16.68], [4.68, 9.61, 16.68], [1.95, 7.93, 16.68], [0.0, 10.69, 18.35], [2.73, 6.86, 18.35], [2.17, 10.62, 18.35], [4.9, 6.93, 18.35], [2.73, 9.71, 20.02], [0.01, 7.84, 20.02], [4.68, 9.61, 20.02], [1.95, 7.93, 20.02], [0.0, 10.69, 21.69], [2.73, 6.86, 21.69], [2.17, 10.62, 21.69], [4.9, 6.93, 21.69], [2.73, 9.71, 23.36], [0.01, 7.84, 23.36], [4.68, 9.61, 23.36], [1.95, 7.93, 23.36], [5.44, 10.66, 25.08], [2.68, 6.84, 25.09], [2.16, 10.6, 25.04], [4.85, 6.88, 24.96], [2.73, 9.59, 26.63], [5.36, 7.78, 26.56], [4.67, 9.6, 26.79], [1.87, 7.89, 26.78], [5.43, 10.68, 28.64], [1.28, 7.86, 28.95], [2.15, 10.4, 28.29], [5.04, 6.71, 28.21], [2.82, 15.33, 6.94], [0.09, 13.91, 6.94], [4.62, 15.48, 6.61], [1.89, 13.76, 6.62], [5.43, 16.57, 8.25], [2.7, 12.67, 8.25], [2.15, 16.46, 8.36], [4.87, 12.78, 8.36], [2.74, 15.54, 10.03], [0.01, 13.7, 10.03], [4.68, 15.48, 9.98], [1.96, 13.76, 9.98], [0.0, 16.53, 11.67], [2.73, 12.71, 11.67], [2.17, 16.47, 11.67], [4.9, 12.77, 11.67], [2.73, 15.56, 13.34], [0.01, 13.68, 13.34], [4.68, 15.46, 13.34], [1.95, 13.78, 13.34], [0.0, 16.53, 15.01], [2.73, 12.71, 15.01], [2.17, 16.47, 15.01], [4.9, 12.77, 15.01], [2.73, 15.56, 16.68], [0.01, 13.68, 16.68], [4.68, 15.46, 16.68], [1.95, 13.78, 16.68], [0.0, 16.53, 18.35], [2.73, 12.71, 18.35], [2.17, 16.47, 18.35], [4.9, 12.77, 18.35], [2.73, 15.56, 20.02], [0.01, 13.68, 20.02], [4.68, 15.46, 20.02], [1.95, 13.78, 20.02], [0.0, 16.53, 21.69], [2.73, 12.71, 21.69], [2.17, 16.47, 21.69], [4.9, 12.77, 21.69], [2.73, 15.56, 23.36], [0.01, 13.68, 23.36], [4.68, 15.46, 23.36], [1.95, 13.78, 23.36], [0.02, 16.51, 25.03], [2.72, 12.68, 24.95], [2.19, 16.45, 25.05], [4.88, 12.76, 25.04], [2.76, 15.54, 26.7], [5.37, 13.67, 26.71], [4.71, 15.48, 26.77], [1.88, 13.79, 26.66], [0.14, 16.52, 28.44], [2.63, 12.38, 27.95], [2.27, 16.46, 28.34], [4.7, 12.83, 28.37], [3.35, 16.97, 41.03], [4.65, 1.18, 41.38], [2.05, 1.19, 41.39], [0.62, 1.18, 39.46], [1.98, 16.97, 39.41], [4.72, 16.98, 39.41], [3.35, 16.98, 37.59], [4.75, 1.19, 37.6], [1.94, 1.19, 37.6], [0.62, 1.19, 35.79], [2.0, 16.98, 35.79], [4.69, 16.98, 35.79], [3.36, 16.98, 34.03], [4.72, 1.2, 33.95], [1.97, 1.2, 33.97], [0.59, 1.18, 32.15], [2.01, 17.03, 32.21], [4.73, 16.92, 32.22], [3.25, 16.92, 30.45], [4.26, 1.15, 30.99], [2.07, 1.23, 30.07], [3.35, 2.94, 41.03], [4.65, 4.69, 41.38], [2.05, 4.7, 41.39], [0.62, 4.69, 39.46], [1.98, 2.94, 39.41], [4.72, 2.94, 39.41], [3.35, 2.94, 37.59], [4.75, 4.7, 37.6], [1.94, 4.7, 37.6], [0.62, 4.7, 35.79], [2.0, 2.94, 35.79], [4.69, 2.94, 35.79], [3.35, 2.95, 33.99], [4.75, 4.73, 33.91], [1.99, 4.69, 33.95], [0.73, 4.67, 32.12], [2.03, 2.84, 32.07], [4.73, 3.0, 32.13], [3.43, 2.97, 30.29], [5.01, 4.52, 30.16], [2.9, 4.73, 31.43], [3.35, 6.45, 41.03], [4.65, 8.2, 41.38], [2.05, 8.2, 41.39], [0.62, 8.2, 39.46], [1.98, 6.45, 39.41], [4.72, 6.45, 39.41], [3.35, 6.45, 37.59], [4.75, 8.21, 37.6], [1.94, 8.21, 37.6], [0.62, 8.21, 35.79], [2.0, 6.45, 35.79], [4.69, 6.45, 35.79], [3.32, 6.49, 33.87], [4.76, 8.18, 33.95], [1.87, 8.21, 34.03], [0.63, 8.2, 32.1], [1.82, 6.45, 32.28], [4.75, 6.38, 31.98], [3.65, 6.28, 29.86], [4.5, 8.24, 30.5], [2.96, 8.34, 32.27], [3.35, 9.95, 41.03], [4.65, 11.71, 41.38], [2.05, 11.71, 41.39], [0.62, 11.71, 39.46], [1.98, 9.96, 39.41], [4.72, 9.96, 39.41], [3.35, 9.96, 37.59], [4.75, 11.72, 37.6], [1.94, 11.72, 37.6], [0.62, 11.72, 35.79], [2.0, 9.96, 35.79], [4.69, 9.96, 35.79], [3.33, 9.9, 33.95], [4.72, 11.7, 33.97], [1.97, 11.71, 33.97], [0.59, 11.73, 32.17], [1.89, 10.08, 32.22], [4.76, 9.94, 32.22], [3.09, 9.95, 30.41], [3.97, 11.71, 31.52], [2.1, 12.09, 30.29], [3.35, 13.46, 41.03], [4.65, 15.22, 41.38], [2.05, 15.22, 41.39], [0.62, 15.22, 39.46], [1.98, 13.46, 39.41], [4.72, 13.47, 39.41], [3.35, 13.47, 37.59], [4.75, 15.22, 37.6], [1.94, 15.22, 37.6], [0.62, 15.22, 35.79], [2.0, 13.47, 35.79], [4.69, 13.47, 35.79], [3.35, 13.47, 34.02], [4.74, 15.23, 34.0], [2.0, 15.23, 34.01], [0.71, 15.25, 32.19], [2.08, 13.44, 32.21], [4.84, 13.57, 32.25], [3.74, 13.51, 30.44], [4.87, 15.44, 30.25], [2.22, 15.04, 30.64]], "relaxed_positions_A": [[2.82, 3.64, 6.94], [0.09, 2.21, 6.94], [4.62, 3.78, 6.61], [1.89, 2.07, 6.62], [5.43, 4.88, 8.25], [2.7, 0.97, 8.25], [2.15, 4.76, 8.36], [4.87, 1.09, 8.36], [2.74, 3.85, 10.03], [0.01, 2.0, 10.03], [4.68, 3.78, 9.98], [1.96, 2.07, 9.98], [0.0, 4.84, 11.67], [2.73, 1.01, 11.67], [2.17, 4.77, 11.67], [4.9, 1.08, 11.67], [2.73, 3.86, 13.34], [0.01, 1.99, 13.34], [4.68, 3.76, 13.34], [1.95, 2.09, 13.34], [0.0, 4.84, 15.01], [2.73, 1.01, 15.01], [2.17, 4.77, 15.01], [4.9, 1.08, 15.01], [2.73, 3.86, 16.68], [0.01, 1.99, 16.68], [4.68, 3.76, 16.68], [1.95, 2.09, 16.68], [0.0, 4.84, 18.35], [2.73, 1.01, 18.35], [2.17, 4.77, 18.35], [4.9, 1.08, 18.35], [2.73, 3.86, 20.02], [0.01, 1.99, 20.02], [4.68, 3.76, 20.02], [1.95, 2.09, 20.02], [0.0, 4.84, 21.69], [2.73, 1.01, 21.69], [2.17, 4.77, 21.69], [4.9, 1.08, 21.69], [2.73, 3.86, 23.36], [0.01, 1.99, 23.36], [4.68, 3.76, 23.36], [1.95, 2.09, 23.36], [0.04, 4.84, 25.0], [2.74, 0.99, 24.95], [2.21, 4.76, 25.07], [4.91, 1.06, 25.01], [2.88, 3.91, 26.75], [-0.0, 1.99, 26.67], [4.81, 3.81, 26.72], [1.94, 2.18, 26.57], [0.48, 4.78, 28.26], [2.76, 0.93, 27.98], [2.54, 4.48, 28.63], [4.81, 1.31, 28.38], [2.82, 9.48, 6.94], [0.09, 8.06, 6.94], [4.62, 9.63, 6.61], [1.89, 7.91, 6.62], [5.43, 10.72, 8.25], [2.7, 6.82, 8.25], [2.15, 10.61, 8.36], [4.87, 6.94, 8.36], [2.74, 9.7, 10.03], [0.01, 7.85, 10.03], [4.68, 9.63, 9.98], [1.96, 7.92, 9.98], [0.0, 10.69, 11.67], [2.73, 6.86, 11.67], [2.17, 10.62, 11.67], [4.9, 6.93, 11.67], [2.73, 9.71, 13.34], [0.01, 7.84, 13.34], [4.68, 9.61, 13.34], [1.95, 7.93, 13.34], [0.0, 10.69, 15.01], [2.73, 6.86, 15.01], [2.17, 10.62, 15.01], [4.9, 6.93, 15.01], [2.73, 9.71, 16.68], [0.01, 7.84, 16.68], [4.68, 9.61, 16.68], [1.95, 7.93, 16.68], [0.0, 10.69, 18.35], [2.73, 6.86, 18.35], [2.17, 10.62, 18.35], [4.9, 6.93, 18.35], [2.73, 9.71, 20.02], [0.01, 7.84, 20.02], [4.68, 9.61, 20.02], [1.95, 7.93, 20.02], [0.0, 10.69, 21.69], [2.73, 6.86, 21.69], [2.17, 10.62, 21.69], [4.9, 6.93, 21.69], [2.73, 9.71, 23.36], [0.01, 7.84, 23.36], [4.68, 9.61, 23.36], [1.95, 7.93, 23.36], [5.43, 10.67, 25.09], [2.68, 6.85, 25.09], [2.16, 10.61, 25.02], [4.84, 6.9, 24.94], [2.72, 9.58, 26.63], [5.35, 7.79, 26.57], [4.67, 9.6, 26.79], [1.85, 7.88, 26.77], [5.43, 10.7, 28.67], [1.27, 7.86, 28.95], [2.14, 10.37, 28.3], [5.02, 6.73, 28.21], [2.82, 15.33, 6.94], [0.09, 13.91, 6.94], [4.62, 15.48, 6.61], [1.89, 13.76, 6.62], [5.43, 16.57, 8.25], [2.7, 12.67, 8.25], [2.15, 16.46, 8.36], [4.87, 12.78, 8.36], [2.74, 15.54, 10.03], [0.01, 13.7, 10.03], [4.68, 15.48, 9.98], [1.96, 13.76, 9.98], [0.0, 16.53, 11.67], [2.73, 12.71, 11.67], [2.17, 16.47, 11.67], [4.9, 12.77, 11.67], [2.73, 15.56, 13.34], [0.01, 13.68, 13.34], [4.68, 15.46, 13.34], [1.95, 13.78, 13.34], [0.0, 16.53, 15.01], [2.73, 12.71, 15.01], [2.17, 16.47, 15.01], [4.9, 12.77, 15.01], [2.73, 15.56, 16.68], [0.01, 13.68, 16.68], [4.68, 15.46, 16.68], [1.95, 13.78, 16.68], [0.0, 16.53, 18.35], [2.73, 12.71, 18.35], [2.17, 16.47, 18.35], [4.9, 12.77, 18.35], [2.73, 15.56, 20.02], [0.01, 13.68, 20.02], [4.68, 15.46, 20.02], [1.95, 13.78, 20.02], [0.0, 16.53, 21.69], [2.73, 12.71, 21.69], [2.17, 16.47, 21.69], [4.9, 12.77, 21.69], [2.73, 15.56, 23.36], [0.01, 13.68, 23.36], [4.68, 15.46, 23.36], [1.95, 13.78, 23.36], [0.01, 16.51, 25.09], [2.72, 12.7, 24.97], [2.19, 16.44, 25.03], [4.88, 12.79, 25.05], [2.78, 15.54, 26.71], [5.38, 13.73, 26.76], [4.74, 15.55, 26.85], [1.89, 13.79, 26.68], [0.15, 16.65, 28.68], [2.64, 12.34, 27.94], [2.27, 16.48, 28.29], [4.68, 12.81, 28.37], [3.35, 16.91, 41.01], [4.65, 1.12, 41.35], [2.05, 1.12, 41.36], [0.62, 1.12, 39.44], [1.97, 16.91, 39.38], [4.72, 16.91, 39.38], [3.35, 16.92, 37.56], [4.75, 1.13, 37.57], [1.94, 1.13, 37.57], [0.62, 1.13, 35.76], [2.0, 16.92, 35.76], [4.69, 16.92, 35.76], [3.35, 16.9, 34.01], [4.71, 1.13, 33.91], [1.97, 1.13, 33.92], [0.54, 1.09, 32.14], [1.98, 16.98, 32.21], [4.68, 16.86, 32.21], [3.15, 16.77, 30.4], [4.16, 1.06, 31.01], [2.07, 1.24, 29.93], [3.35, 2.87, 41.01], [4.65, 4.63, 41.35], [2.05, 4.63, 41.36], [0.62, 4.63, 39.44], [1.97, 2.88, 39.38], [4.72, 2.88, 39.38], [3.35, 2.88, 37.56], [4.75, 4.64, 37.57], [1.94, 4.64, 37.57], [0.62, 4.64, 35.76], [2.0, 2.88, 35.76], [4.69, 2.88, 35.76], [3.35, 2.87, 33.98], [4.76, 4.66, 33.87], [2.02, 4.64, 33.92], [0.77, 4.6, 32.15], [2.05, 2.74, 31.93], [4.76, 2.95, 32.03], [3.54, 2.88, 30.15], [5.14, 4.48, 30.09], [3.06, 4.62, 31.37], [3.35, 6.38, 41.01], [4.65, 8.14, 41.35], [2.05, 8.14, 41.36], [0.62, 8.14, 39.44], [1.97, 6.39, 39.38], [4.72, 6.39, 39.38], [3.35, 6.39, 37.56], [4.75, 8.14, 37.57], [1.94, 8.15, 37.57], [0.62, 8.15, 35.76], [2.0, 6.39, 35.76], [4.69, 6.39, 35.76], [3.34, 6.44, 33.9], [4.77, 8.13, 33.94], [1.88, 8.13, 34.01], [0.65, 8.13, 32.14], [1.92, 6.39, 32.09], [4.8, 6.31, 31.94], [3.64, 6.24, 29.9], [4.49, 8.2, 30.47], [2.99, 8.26, 32.19], [3.35, 9.89, 41.01], [4.65, 11.65, 41.35], [2.05, 11.65, 41.36], [0.62, 11.65, 39.44], [1.97, 9.89, 39.38], [4.72, 9.9, 39.38], [3.35, 9.9, 37.56], [4.75, 11.65, 37.57], [1.94, 11.65, 37.57], [0.62, 11.65, 35.76], [2.0, 9.9, 35.76], [4.69, 9.9, 35.76], [3.32, 9.85, 33.97], [4.7, 11.63, 33.97], [1.98, 11.66, 33.96], [0.57, 11.65, 32.2], [1.88, 10.01, 32.19], [4.73, 9.85, 32.18], [3.12, 9.88, 30.42], [3.96, 11.63, 31.51], [2.0, 11.97, 30.37], [3.35, 13.4, 41.01], [4.65, 15.16, 41.35], [2.05, 15.16, 41.36], [0.62, 15.16, 39.44], [1.97, 13.4, 39.38], [4.72, 13.41, 39.38], [3.35, 13.41, 37.56], [4.75, 15.16, 37.57], [1.94, 15.16, 37.57], [0.62, 15.16, 35.76], [2.0, 13.41, 35.76], [4.69, 13.41, 35.76], [3.34, 13.43, 34.04], [4.74, 15.17, 33.98], [1.98, 15.16, 33.98], [0.64, 15.2, 32.17], [2.05, 13.37, 32.21], [4.83, 13.47, 32.25], [3.7, 13.4, 30.46], [4.57, 15.21, 30.68], [2.1, 14.88, 30.54]], "largest_force_eV_per_A": 0.063}, "notes_on_the_results": {"warnings": ["The Fermi level has reached r²SCAN's own conduction band, whose carriers hold it back, so the barriers are less sure. The edges are read just behind the relaxed atoms.", "A negative barrier's size isn't reliable, since the edges were corrected after the charge had settled, and the k-mesh misses the band's extremum. It means that there is little or no barrier, and that the other is about the gap.", "The joined cell has rearranged, moving an atom of In in InGaN₂ by 1.9 Å and an atom of H in YH₂ by 2.1 Å, and another search could end elsewhere."]}, "run_times": ["structure search with the learned potential PET-MAD and D3 (273 atoms): 941 s on 16 vCPUs (AMD EPYC).", "r²SCAN+rVV10 potentials and edges of a bulk crystal in our DFT code (8 atoms): 4 s on 16 vCPUs (AMD EPYC).", "HSE06 band edges of a bulk crystal in our DFT code (8 atoms): 22 s on 16 vCPUs (AMD EPYC).", "r²SCAN+rVV10 relaxation of a slab in our DFT code, 5 runs (105 to 273 atoms): 56 to 1,019 s each on 16 vCPUs (AMD EPYC, Intel Xeon).", "r²SCAN+rVV10 single point of a slab in our DFT code, 2 runs (273 atoms): 240 to 247 s each on 60 vCPUs (Intel Xeon).", "r²SCAN+rVV10 single point of a slab in our DFT code, 3 runs (105 to 168 atoms): 30 to 245 s each on 16 vCPUs (AMD EPYC)."]}